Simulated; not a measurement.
{"material": "P-43m Cu₃NbS₄(110) on Cmc2₁ Ge₂ON₂(110)", "family": "junctions of semiconductors and insulators", "design": {"substrate": "Ge2ON2", "film": "Cu3NbS4", "fit": 1}, "method": "One abrupt interface between two stoichiometric slabs in vacuum, at 0 K, with the film strained to the substrate. Indices are on the axes of each space group's standard setting. Each crystal was relaxed beforehand in r²SCAN+rVV10 in VASP. The learned potential PET-MAD ranked its faces and endings, and with D3 chose the arrangement, and but for magnetic metals and some other magnets set the film's thinning and inner displacements and each slab's far face, which DFT holds as they are. r²SCAN+rVV10 in our DFT code (PAW, 480 eV, dipole correction) relaxed up to 6 Å on each side of the interface, and the same atoms of each slab alone, for up to three pairs of endings. The values are those of the pair with the highest work of separation less the cost of its two cuts, which is the potential's less what the bare slabs gain in DFT. That pair's bare film is then compared, by its shape, with a table, made once beforehand, of the substrates that this library's calculations relaxed for the same cut of its face. Here the most like of them lies clearly above the lowest in a cell that tiles this one, of those with no more paired anions. So the film is also started from that lowest slab, strained to fit, and relaxed and run in the same way as the search's. It ends 0.22 J/m² lower, so the work of separation, the film's bare levels and the dipole are that film's. The field that carries the film's band edges to the interface in the joined cell is still fitted with the search's own film. Band edges are those of the unstrained bulk crystals in HSE06, plus any spin–orbit shift, lined up by the atoms' potentials in each slab's middle, and followed to the interface along any field there. The spin–orbit shifts of Ge₂ON₂ and Cu₃NbS₄ are from r²SCAN in VASP.", "check_against_measurements": {"summary": "The valence offsets were compared with published measurements on 103 pairs, whatever face was measured, and the conduction offsets on 40, many of them derived from measured gaps. They were 0.91 and 0.93 eV off (root mean square). Half of the valence offsets were within 0.38 eV, but 19 missed by over 1 eV, and the worst by 3.9 eV. Sorted afterwards, those with a face that is said to be made neutral by a partly filled plane, or with a warning of a field, did no better than predicting no change, and those with a gap of over 6 eV were about 1.2 eV off. The work and the dipole are unchecked. About a fifth of the library was added after this comparison: most of its magnets, ordered alloys and semimetals, every crystal of over 24 atoms, and those with Pr, Nd or a noble gas.", "properties": {"valence offset": {"bar": "missed, with a mean error in a change of 0.92 eV, against a bar of 0.35 and 1.76 for predicting no change", "least_change_taken_as_resolved": "0.95 eV"}, "conduction offset": {"bar": "missed, with a mean error in a change of 0.70 eV, against a bar of 0.35 and 1.42 for predicting no change", "least_change_taken_as_resolved": "0.95 eV"}}}, "warnings": ["Nothing tests how far the two crystals would react in time, or whether this interface could be grown. Other faces, endings or oxygen contents can give very different values."], "caution": "Some of these results are doubtful; see the notes after them.", "substrate": {"formula": "Ge2ON2", "space_group": "Cmc2_1", "lattice_lengths_A": [9.301, 5.747, 5.109], "face": "(110)", "cells_in_the_ending": 1, "outer_planes_before_relaxing": "GeN, O at 0.4 Å, GeN at 1.4 Å, GeN at 1.9 Å", "on_the_relaxed_bare_face": "each element's outermost atom lies at a depth of 0.0 Å for N, 0.4 Å for Ge and 0.4 Å for O", "hse06_gap_eV": 4.45, "r2scan_rvv10_gap_without_spin_orbit_coupling_eV": 3.38, "spin_orbit_coupling_included": true, "bare_ionisation_energy_eV": 7.92, "bare_electron_affinity_eV": 3.47}, "film": {"formula": "Cu3NbS4", "space_group": "P-43m", "lattice_lengths_A": [5.448, 5.448, 5.448], "face": "(110)", "cells_in_the_ending": 1, "outer_planes_before_relaxing": "CuS, CuNbS₂ at 1.9 Å (the cut goes through a plane of Cu₂S₂, and leaves it partly filled, with CuS)", "on_the_relaxed_bare_face": "each element's outermost atom lies at a depth of 0.0 Å for S, 1.7 Å for Nb and 1.9 Å for Cu", "note": "The lattice lengths are the unstrained crystal's, and the bare levels the strained film's.", "hse06_gap_eV": 2.58, "r2scan_rvv10_gap_without_spin_orbit_coupling_eV": 1.81, "spin_orbit_coupling_included": true, "bare_ionisation_energy_eV": 7.49, "bare_electron_affinity_eV": 4.91}, "fit": "2 cells of Cu₃NbS₄(110) on 3 of Ge₂ON₂(110), with [001] along [1-10], in 83.8 Å² and 200 atoms; the film is strained by +0.4% and −0.5% in the plane and +0.3% along its normal", "values": {"valence_offset_eV": 1.19, "conduction_offset_eV": -0.68, "work_of_separation_J_per_m2": 0.71, "shortest_distance_across_A": 1.86, "interface_dipole_eV": 0.76, "alignment": "straddling (type I), with the lower conduction edge in Cu₃NbS₄ and the higher valence edge in Cu₃NbS₄"}, "standard_errors": {}, "definitions": {"valence_offset_eV": "The film's valence edge less the substrate's.", "conduction_offset_eV": "The film's conduction edge less the substrate's.", "work_of_separation_J_per_m2": "The energy to part the interface into two relaxed slabs, with the film still strained.", "shortest_distance_across_A": "The shortest distance between an atom of the substrate and one of the film.", "interface_dipole_eV": "How far joining raises the film's levels against the substrate's, from where a common vacuum level puts them."}, "search": ["the learned potential PET-MAD, with D3's dispersion, relaxed 32 placings, and has a work of separation of 0.92 J/m² for this one, against its own bare slabs", "Ge₂ON₂ ends, before relaxing and in one cell of its face, in GeN, O at 0.4 Å, GeN at 1.4 Å, GeN at 1.9 Å", "Cu₃NbS₄ ends, before relaxing and in one cell of its face, in CuS, CuNbS₂ at 1.9 Å (the cut goes through a plane of Cu₂S₂, and leaves it partly filled, with CuS)"], "other_endings": [], "bonding": "shortest distance across 1.86 Å (Cu–N, the film's atom first); contacts within 1.17 times their covalent radii and 0.7 Å of both atoms' shortest: Cu–N 2.4 per nm² at 1.86–1.91 Å, S–Ge 2.4 per nm² at 2.22–2.29 Å", "structure": {"cell_A": [[0.0, 5.467, 0.0], [-15.327, 0.0, 0.0], [0.0, 0.0, 51.84]], "symbols": "N Ge O N Ge Ge N O Ge N N Ge O N Ge Ge N O Ge N N Ge O N Ge Ge N O Ge N N Ge O N Ge Ge N O Ge N N Ge O N Ge Ge N O Ge N N Ge O N Ge Ge N O Ge N N Ge O N Ge Ge N O Ge N N Ge O N Ge Ge N O Ge N N Ge O N Ge Ge N O Ge N N Ge O N Ge Ge N O Ge N N Ge O N Ge Ge N O Ge N N Ge O N Ge Ge N O Ge N Cu S Cu Nb S S S Cu Cu S Cu Nb S S S Cu Cu S Cu Nb S S S Cu Cu S Cu Nb S S S Cu Cu S Cu Nb S S S Cu Cu S Cu Nb S S S Cu Cu S Cu Nb S S S Cu Cu S Cu Nb S S S Cu Cu S Cu Nb S S S Cu Cu S Cu Nb S S S Cu", "substrate_atoms": 120, "positions_from_the_learned_potential_A": [[-9.48, 2.43, 6.51], [-7.86, 2.77, 6.94], [-7.14, 4.34, 6.95], [-6.87, 1.56, 7.78], [-10.17, 1.74, 8.01], [-7.64, 5.45, 8.26], [-9.44, 0.11, 8.52], [-9.84, 2.78, 9.43], [-10.2, 4.46, 9.77], [-6.89, 4.81, 9.79], [-9.44, 4.81, 11.4], [-7.65, 5.13, 11.42], [-7.2, 1.32, 11.83], [-6.89, 4.02, 12.67], [-10.2, 4.19, 12.94], [-7.65, 2.42, 13.13], [-9.44, 2.59, 13.4], [-9.76, 5.3, 14.24], [-10.2, 1.48, 14.65], [-6.89, 1.81, 14.67], [-9.44, 1.79, 16.28], [-7.65, 2.11, 16.31], [-7.2, 3.77, 16.72], [-6.89, 1.0, 17.56], [-10.2, 1.17, 17.83], [-7.65, 4.87, 18.02], [-9.44, 5.04, 18.29], [-9.76, 2.27, 19.13], [-10.2, 3.93, 19.54], [-6.88, 4.23, 19.54], [-9.43, 4.28, 21.16], [-7.62, 4.56, 21.18], [-7.17, 0.74, 21.55], [-6.87, 3.45, 22.41], [-10.19, 3.57, 22.65], [-7.58, 1.84, 22.86], [-9.39, 1.99, 23.05], [-9.65, 4.65, 23.99], [-10.37, 0.76, 23.89], [-7.01, 1.32, 24.48], [-4.37, 2.43, 6.51], [-2.75, 2.77, 6.94], [-2.03, 4.34, 6.95], [-1.76, 1.56, 7.78], [-5.06, 1.74, 8.01], [-2.54, 5.45, 8.26], [-4.33, 0.11, 8.52], [-4.73, 2.78, 9.43], [-5.09, 4.46, 9.77], [-1.78, 4.81, 9.79], [-4.33, 4.81, 11.4], [-2.54, 5.13, 11.42], [-2.09, 1.32, 11.83], [-1.78, 4.02, 12.67], [-5.09, 4.19, 12.94], [-2.54, 2.42, 13.13], [-4.33, 2.59, 13.4], [-4.65, 5.3, 14.24], [-5.09, 1.48, 14.65], [-1.78, 1.81, 14.67], [-4.33, 1.79, 16.28], [-2.54, 2.11, 16.31], [-2.09, 3.77, 16.72], [-1.78, 1.0, 17.56], [-5.09, 1.17, 17.83], [-2.54, 4.87, 18.02], [-4.33, 5.04, 18.29], [-4.65, 2.27, 19.13], [-5.09, 3.93, 19.54], [-1.77, 4.31, 19.59], [-4.33, 4.21, 21.18], [-2.54, 4.55, 21.25], [-2.16, 0.68, 21.86], [-1.79, 3.39, 22.43], [-5.08, 3.62, 22.74], [-2.51, 1.85, 23.15], [-4.32, 2.07, 23.37], [-4.74, 4.78, 24.01], [-5.25, 0.92, 24.46], [-1.66, 1.46, 24.71], [-14.59, 2.43, 6.51], [-12.97, 2.77, 6.94], [-12.25, 4.34, 6.95], [-11.97, 1.56, 7.78], [-15.28, 1.74, 8.01], [-12.75, 5.45, 8.26], [-14.55, 0.11, 8.52], [-14.95, 2.78, 9.43], [-15.31, 4.46, 9.77], [-11.99, 4.81, 9.79], [-14.55, 4.81, 11.4], [-12.76, 5.13, 11.42], [-12.31, 1.32, 11.83], [-12.0, 4.02, 12.67], [-15.31, 4.19, 12.94], [-12.76, 2.42, 13.13], [-14.55, 2.59, 13.4], [-14.87, 5.3, 14.24], [-15.31, 1.48, 14.65], [-12.0, 1.81, 14.67], [-14.55, 1.79, 16.28], [-12.76, 2.11, 16.31], [-12.31, 3.77, 16.72], [-12.0, 1.0, 17.56], [-15.31, 1.17, 17.83], [-12.76, 4.87, 18.02], [-14.55, 5.04, 18.29], [-14.87, 2.27, 19.13], [-15.31, 3.93, 19.54], [-11.99, 4.23, 19.55], [-14.55, 4.22, 21.17], [-12.77, 4.6, 21.16], [-12.41, 0.83, 21.42], [-11.98, 3.49, 22.41], [-0.01, 3.57, 22.69], [-12.75, 1.86, 22.85], [-14.53, 1.99, 23.14], [-14.98, 4.67, 24.01], [-15.32, 0.88, 24.37], [-11.99, 1.11, 24.29], [-8.43, 2.12, 44.88], [-6.64, 0.92, 45.33], [-6.37, 5.09, 43.42], [-6.29, 2.36, 43.51], [-8.24, 3.69, 43.33], [-4.47, 3.74, 43.45], [-6.24, 1.05, 41.6], [-4.37, 2.43, 41.55], [-8.16, 2.32, 41.47], [-2.45, 1.02, 41.47], [-2.46, 5.09, 39.59], [-2.46, 2.36, 39.58], [-4.34, 3.7, 39.58], [-8.24, 3.7, 39.59], [-2.46, 1.03, 37.7], [-8.21, 2.37, 37.65], [-4.38, 2.36, 37.65], [-6.3, 1.03, 37.61], [-6.29, 5.09, 35.72], [-6.29, 2.36, 35.72], [-8.17, 3.7, 35.72], [-4.41, 3.7, 35.72], [-6.3, 1.03, 33.83], [-4.38, 2.37, 33.79], [-8.21, 2.36, 33.79], [-2.46, 1.03, 33.75], [-2.46, 5.09, 31.86], [-2.46, 2.36, 31.86], [-4.34, 3.7, 31.86], [-8.24, 3.7, 31.86], [-2.51, 0.98, 30.01], [-8.22, 2.39, 29.72], [-4.5, 2.2, 30.16], [-6.38, 1.0, 29.81], [-6.02, 5.04, 28.02], [-5.93, 2.32, 27.94], [-7.88, 3.64, 27.65], [-4.24, 3.7, 28.47], [-4.66, 0.83, 26.6], [-7.54, 2.46, 25.84], [-0.77, 2.12, 44.88], [-14.3, 0.92, 45.33], [-14.03, 5.09, 43.42], [-13.95, 2.36, 43.51], [-0.58, 3.69, 43.33], [-12.14, 3.74, 43.45], [-13.91, 1.05, 41.6], [-12.03, 2.43, 41.55], [-0.5, 2.32, 41.47], [-10.12, 1.02, 41.47], [-10.12, 5.09, 39.59], [-10.12, 2.36, 39.58], [-12.01, 3.7, 39.58], [-0.58, 3.7, 39.59], [-10.13, 1.03, 37.7], [-0.55, 2.37, 37.65], [-12.04, 2.36, 37.65], [-13.96, 1.03, 37.61], [-13.95, 5.09, 35.72], [-13.96, 2.36, 35.72], [-0.51, 3.7, 35.72], [-12.07, 3.7, 35.72], [-13.96, 1.03, 33.83], [-12.04, 2.37, 33.79], [-0.55, 2.36, 33.79], [-10.13, 1.03, 33.75], [-10.12, 5.09, 31.86], [-10.12, 2.36, 31.86], [-12.01, 3.7, 31.86], [-0.58, 3.7, 31.86], [-10.16, 1.06, 29.95], [-0.62, 2.36, 29.92], [-12.14, 2.38, 29.91], [-14.07, 1.06, 29.85], [-14.14, 5.04, 28.12], [-14.13, 2.34, 27.9], [-0.74, 3.66, 28.0], [-12.29, 3.68, 28.04], [-13.97, 0.78, 26.22], [-1.3, 2.53, 26.23]], "relaxed_positions_A": [[-9.48, 2.43, 6.51], [-7.86, 2.77, 6.94], [-7.14, 4.34, 6.95], [-6.87, 1.56, 7.78], [-10.17, 1.74, 8.01], [-7.64, 5.45, 8.26], [-9.44, 0.11, 8.52], [-9.84, 2.78, 9.43], [-10.2, 4.46, 9.77], [-6.89, 4.81, 9.79], [-9.44, 4.81, 11.4], [-7.65, 5.13, 11.42], [-7.2, 1.32, 11.83], [-6.89, 4.02, 12.67], [-10.2, 4.19, 12.94], [-7.65, 2.42, 13.13], [-9.44, 2.59, 13.4], [-9.76, 5.3, 14.24], [-10.2, 1.48, 14.65], [-6.89, 1.81, 14.67], [-9.44, 1.79, 16.28], [-7.65, 2.11, 16.31], [-7.2, 3.77, 16.72], [-6.89, 1.0, 17.56], [-10.2, 1.17, 17.83], [-7.65, 4.87, 18.02], [-9.44, 5.04, 18.29], [-9.76, 2.27, 19.13], [-10.2, 3.93, 19.54], [-6.88, 4.24, 19.55], [-9.43, 4.26, 21.16], [-7.62, 4.54, 21.18], [-7.17, 0.72, 21.57], [-6.87, 3.44, 22.42], [-10.19, 3.56, 22.66], [-7.58, 1.82, 22.88], [-9.39, 1.98, 23.09], [-9.61, 4.64, 23.98], [-10.38, 0.73, 23.9], [-7.0, 1.32, 24.5], [-4.37, 2.43, 6.51], [-2.75, 2.77, 6.94], [-2.03, 4.34, 6.95], [-1.76, 1.56, 7.78], [-5.06, 1.74, 8.01], [-2.54, 5.45, 8.26], [-4.33, 0.11, 8.52], [-4.73, 2.78, 9.43], [-5.09, 4.46, 9.77], [-1.78, 4.81, 9.79], [-4.33, 4.81, 11.4], [-2.54, 5.13, 11.42], [-2.09, 1.32, 11.83], [-1.78, 4.02, 12.67], [-5.09, 4.19, 12.94], [-2.54, 2.42, 13.13], [-4.33, 2.59, 13.4], [-4.65, 5.3, 14.24], [-5.09, 1.48, 14.65], [-1.78, 1.81, 14.67], [-4.33, 1.79, 16.28], [-2.54, 2.11, 16.31], [-2.09, 3.77, 16.72], [-1.78, 1.0, 17.56], [-5.09, 1.17, 17.83], [-2.54, 4.87, 18.02], [-4.33, 5.04, 18.29], [-4.65, 2.27, 19.13], [-5.09, 3.93, 19.54], [-1.77, 4.31, 19.59], [-4.33, 4.21, 21.18], [-2.54, 4.55, 21.25], [-2.13, 0.68, 21.86], [-1.79, 3.39, 22.44], [-5.08, 3.61, 22.74], [-2.52, 1.84, 23.14], [-4.33, 2.05, 23.36], [-4.74, 4.76, 24.03], [-5.24, 0.92, 24.48], [-1.66, 1.43, 24.7], [-14.59, 2.43, 6.51], [-12.97, 2.77, 6.94], [-12.25, 4.34, 6.95], [-11.97, 1.56, 7.78], [-15.28, 1.74, 8.01], [-12.75, 5.45, 8.26], [-14.55, 0.11, 8.52], [-14.95, 2.78, 9.43], [-15.31, 4.46, 9.77], [-11.99, 4.81, 9.79], [-14.55, 4.81, 11.4], [-12.76, 5.13, 11.42], [-12.31, 1.32, 11.83], [-12.0, 4.02, 12.67], [-15.31, 4.19, 12.94], [-12.76, 2.42, 13.13], [-14.55, 2.59, 13.4], [-14.87, 5.3, 14.24], [-15.31, 1.48, 14.65], [-12.0, 1.81, 14.67], [-14.55, 1.79, 16.28], [-12.76, 2.11, 16.31], [-12.31, 3.77, 16.72], [-12.0, 1.0, 17.56], [-15.31, 1.17, 17.83], [-12.76, 4.87, 18.02], [-14.55, 5.04, 18.29], [-14.87, 2.27, 19.13], [-15.31, 3.93, 19.54], [-11.99, 4.23, 19.55], [-14.55, 4.21, 21.18], [-12.77, 4.59, 21.17], [-12.41, 0.82, 21.43], [-11.98, 3.48, 22.42], [-0.01, 3.56, 22.7], [-12.75, 1.84, 22.86], [-14.53, 1.99, 23.15], [-14.96, 4.65, 24.02], [-15.32, 0.87, 24.37], [-12.01, 1.03, 24.28], [-8.44, 2.11, 44.87], [-6.65, 0.91, 45.33], [-6.37, 5.08, 43.41], [-6.29, 2.34, 43.51], [-8.25, 3.68, 43.33], [-4.48, 3.73, 43.44], [-6.25, 1.04, 41.59], [-4.37, 2.41, 41.54], [-8.17, 2.31, 41.47], [-2.46, 1.01, 41.46], [-2.46, 5.08, 39.58], [-2.47, 2.35, 39.58], [-4.35, 3.68, 39.58], [-8.25, 3.69, 39.58], [-2.47, 1.01, 37.69], [-8.22, 2.36, 37.65], [-4.38, 2.35, 37.65], [-6.3, 1.02, 37.61], [-6.3, 5.08, 35.72], [-6.3, 2.35, 35.72], [-8.18, 3.68, 35.72], [-4.42, 3.69, 35.72], [-6.3, 1.01, 33.83], [-4.38, 2.36, 33.79], [-8.22, 2.35, 33.78], [-2.47, 1.02, 33.74], [-2.46, 5.08, 31.86], [-2.47, 2.35, 31.85], [-4.35, 3.68, 31.85], [-8.25, 3.69, 31.86], [-2.5, 0.97, 30.0], [-8.23, 2.39, 29.71], [-4.5, 2.23, 30.13], [-6.38, 1.01, 29.79], [-6.0, 5.04, 28.01], [-5.93, 2.3, 27.9], [-7.87, 3.66, 27.65], [-4.23, 3.69, 28.42], [-4.59, 0.82, 26.6], [-7.58, 2.51, 25.81], [-0.78, 2.11, 44.87], [-14.31, 0.91, 45.33], [-14.04, 5.08, 43.41], [-13.96, 2.34, 43.51], [-0.58, 3.68, 43.33], [-12.14, 3.73, 43.44], [-13.91, 1.04, 41.59], [-12.04, 2.41, 41.54], [-0.5, 2.31, 41.47], [-10.12, 1.01, 41.46], [-10.13, 5.08, 39.58], [-10.13, 2.35, 39.58], [-12.01, 3.68, 39.58], [-0.58, 3.69, 39.58], [-10.13, 1.01, 37.69], [-0.55, 2.36, 37.65], [-12.05, 2.35, 37.65], [-13.97, 1.02, 37.61], [-13.96, 5.08, 35.72], [-13.96, 2.35, 35.72], [-0.52, 3.68, 35.72], [-12.08, 3.69, 35.72], [-13.97, 1.01, 33.83], [-12.05, 2.36, 33.79], [-0.55, 2.35, 33.78], [-10.13, 1.02, 33.74], [-10.13, 5.08, 31.86], [-10.13, 2.35, 31.85], [-12.01, 3.68, 31.85], [-0.58, 3.69, 31.86], [-10.16, 1.05, 29.94], [-0.62, 2.35, 29.91], [-12.14, 2.38, 29.91], [-14.07, 1.05, 29.86], [-14.17, 5.04, 28.11], [-14.11, 2.34, 27.91], [-0.73, 3.65, 28.0], [-12.28, 3.7, 28.04], [-13.95, 0.8, 26.21], [-1.3, 2.52, 26.23]], "largest_force_eV_per_A": 0.016}, "notes_on_the_results": {"warnings": ["Cu₃NbS₄'s bare levels, and so the dipole, are those of its partly filled plane, and may be far from a real surface's. So may the line-up, where the crystals hardly bond.", "The joined cell has rearranged, moving an atom of S in Cu₃NbS₄ by 1.8 Å, and another search could end elsewhere.", "The crystals have begun to react or mix, and the values include that. These atoms have lost at least half of their shortest bonds to their own crystal, and are bonded to the other: 2 Cu of Cu₃NbS₄ (from S to N).", "Alone, the slab of Cu₃NbS₄ has rearranged, moving an atom of Cu by 4.0 Å. Its bare levels are that slab's, and the work is measured against it.", "The joined cell is the search's own, and wasn't started again from the lower bare film, so it may not be the lowest. A lower one would have a higher work, and could have another line-up and dipole.", "The comparison with measurements had each search's own bare slabs and joined cell, so it doesn't test a work that is found this way."]}, "run_times": ["structure search with the learned potential PET-MAD and D3 (200 atoms): 560 s on 16 vCPUs (AMD EPYC).", "r²SCAN+rVV10 potentials and edges of a bulk crystal in our DFT code, 2 runs (8 to 10 atoms): 5 to 8 s each on 16 vCPUs (AMD EPYC, Intel Xeon).", "HSE06 band edges of a bulk crystal in our DFT code, 2 runs (8 to 10 atoms): 28 to 33 s each on 16 vCPUs (AMD EPYC).", "r²SCAN+rVV10 relaxation of a slab in our DFT code, 3 runs (80 to 200 atoms): 188 to 1,306 s each on 16 vCPUs (Intel Xeon).", "r²SCAN+rVV10 single point of a slab in our DFT code, 3 runs (80 to 200 atoms): 110 to 939 s each on 16 vCPUs (Intel Xeon).", "r²SCAN+rVV10 relaxation of the film that starts from the table's slab in our DFT code (80 atoms): 107 s on 16 vCPUs (Intel Xeon).", "r²SCAN+rVV10 single point of the film that starts from the table's slab in our DFT code (80 atoms): 133 s on 16 vCPUs (Intel Xeon).", "HSE06 band edges of Ge₂ON₂, at listed points and over the zone, in our DFT code (10 atoms): 13 s on 16 vCPUs (AMD EPYC).", "HSE06 band edges of Cu₃NbS₄, at listed points and over the zone, in our DFT code (8 atoms): 17 s on 16 vCPUs (AMD EPYC)."]}